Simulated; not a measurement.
{"material": "Fm-3m Co₂FeAl(110) on P-4m2 AlInAs₂(100) [zincblende (110)]", "family": "metals on semiconductors and insulators", "design": {"substrate": "AlInAs2", "film": "Co2FeAl", "fit": 1}, "method": "One abrupt interface between two stoichiometric slabs in vacuum, at 0 K, with the film strained to the substrate. Indices are on the axes of each space group's standard setting. Each crystal was relaxed beforehand in r²SCAN+rVV10 in VASP. The learned potential PET-MAD ranked its faces and endings, and with D3 chose the arrangement, and but for magnetic metals and some other magnets set the film's thinning and inner displacements and each slab's far face, which DFT holds as they are. r²SCAN+rVV10 in our DFT code (PAW, 480 eV, dipole correction) relaxed up to 6 Å on each side of the interface, and the same atoms of each slab alone, for up to three pairs of endings. The values are those of the pair with the highest work of separation less the cost of its two cuts, which is the potential's less what the bare slabs gain in DFT. Band edges are those of the unstrained bulk crystals in HSE06, plus any spin–orbit shift from r²SCAN in VASP, lined up by the atoms' potentials in each slab's middle, and followed to the interface along any field there.", "check_against_measurements": {"summary": "The barriers were compared with published measurements on 249 pairs, whatever face was measured and with a pair's two barriers related by its measured gap, and were 0.45 eV off for electrons and 0.53 for holes (root mean square), with the largest misses on wide gaps. Their differences between two substrates under one metal beat predicting none, though for electrons only narrowly without the gaps of over 5 eV, but those between two metals on one substrate didn't: they were 0.44 eV off against 0.38, though 70% of those measured at 0.2 eV or more had the right sign. The works were compared with those of 62 pairs, mostly from liquid drops on ceramics or glass and then raised by 28% (the median by which the solid metals' calculated surface energies exceed their liquids' measured surface tensions), and were 0.76 J/m² too high on average, most of all on nitrides, SiC and diamond, and their differences were worse than predicting none (1.04 against 0.54 J/m²). The dipole is unchecked. Where two metals' barriers were calculated to differ by 0.65 eV or more, the measured difference was typically a third of that, so a ranking of metals is the calculation's, and may not hold in real contacts. The 25 electron barriers that were calculated at 0.6 eV or less, with 1.5 eV or more for holes, were 0.5 eV too low on average. About a fifth of the library was added after this comparison: most of its magnets, ordered alloys and semimetals, every crystal of over 24 atoms, and those with Pr, Nd or a noble gas. Eleven electron barriers with those metals, seven of them Cr's, were then 0.77 eV off, or 0.43 without Cr on BN, which was 2.2 eV too low. Three more were stopped unfinished.", "properties": {"electron barrier": {"bar": "missed, with an error in a change of substrate of 0.63 eV, against a bar of 0.40 and 1.31 for predicting no change", "least_change_taken_as_resolved": "0.65 eV"}, "hole barrier": {"bar": "missed, with an error in a change of substrate of 0.80 eV, against a bar of 0.40 and 1.71 for predicting no change", "least_change_taken_as_resolved": "0.8 eV"}}, "failed": {"a barrier's change between two metals on one substrate": "an error of 0.44 eV, against a bar of 0.40 and 0.38 for predicting no change", "work of separation": "an error in a change of 1.04 J/m², against a bar of 0.45 and 0.54 for predicting no change"}}, "known_limit": "Against measurements of liquid metals on crystals with a gap, this method's works of separation did worse than predicting no change. They are those of ideal, clean faces, and can be many times the measured ones, above all on diamond, SiC and nitrides.", "warnings": ["Under this face, AlInAs₂'s ordered cell has planes with unlike shares of In and Al, where a random alloy's are alike. So its bare levels and the values belong to this ordering and ending, and needn't be the alloy's.", "AlInAs₂ is a small ordered cell, which stands for a crystal whose mixed atoms are usually disordered. Its gap and band edges may differ from a random one's by a few tenths of an eV.", "Nothing tests how far the two crystals would react in time, or whether this interface could be grown. Other faces, endings or oxygen contents can give very different values."], "substrate": {"formula": "AlInAs2", "space_group": "P-4m2", "lattice_lengths_A": [4.14, 4.14, 5.898], "face": "(100)", "cells_in_the_ending": 1, "outer_planes_before_relaxing": "AlAs, InAs at 2.1 Å", "on_the_relaxed_bare_face": "each element's outermost atom lies at a depth of 0.0 Å for As, 0.8 Å for Al and 2.2 Å for In", "hse06_gap_eV": 1.4, "r2scan_rvv10_gap_without_spin_orbit_coupling_eV": 1.22, "spin_orbit_coupling_included": true, "bare_ionisation_energy_eV": 5.45, "bare_electron_affinity_eV": 4.05}, "film": {"formula": "Co2FeAl", "space_group": "Fm-3m", "lattice_lengths_A": [5.644, 5.644, 5.644], "face": "(110)", "cells_in_the_ending": 1, "outer_planes_before_relaxing": "Co₂FeAl, Co₂FeAl at 2.0 Å", "on_the_relaxed_bare_face": "each element's outermost atom lies at a depth of 0.0 Å for Co, 0.0 Å for Al and 0.1 Å for Fe", "note": "The lattice lengths are the unstrained crystal's, and the bare levels the strained film's.", "bare_work_function_eV": 4.76}, "fit": "1 cell of Co₂FeAl(110) on 1 of AlInAs₂(100), with [1-10] along [010], in 24.4 Å² and 48 atoms; the film is strained by +4.5% and +3.7% in the plane and −4.5% along its normal", "values": {"electron_barrier_eV": 0.5, "hole_barrier_eV": 0.9, "work_of_separation_J_per_m2": 2.39, "shortest_distance_across_A": 2.29, "interface_dipole_eV": 0.21}, "standard_errors": {}, "definitions": {"electron_barrier_eV": "The substrate's conduction edge less the Fermi level.", "hole_barrier_eV": "The Fermi level less the substrate's valence edge.", "work_of_separation_J_per_m2": "The energy to part the interface into two relaxed slabs, with the film still strained.", "shortest_distance_across_A": "The shortest distance between an atom of the substrate and one of the film.", "interface_dipole_eV": "How far joining raises the film's levels against the substrate's, from where a common vacuum level puts them."}, "search": ["the learned potential PET-MAD, with D3's dispersion, relaxed 32 placings of 2 pairs of endings, and has a work of separation of 2.35 J/m² for this one", "AlInAs₂ ends, before relaxing and in one cell of its face, in AlAs, InAs at 2.1 Å", "Co₂FeAl ends, before relaxing and in one cell of its face, in Co₂FeAl, Co₂FeAl at 2.0 Å", "AlInAs₂'s indices are on its ordered cell's axes, and its (100) is the (110) face of its parent zincblende", "the potential has no spin, and was given Ni in place of Co and Cr in place of Fe", "in the search, ferromagnetic Co₂FeAl kept its bulk's structure throughout"], "other_endings": ["in the same DFT with AlInAs₂ ending in InAs, AlAs at 2.1 Å, which ranks 0.27 J/m² behind: electron barrier 0.20 eV, hole barrier 1.19 eV, dipole +0.63 eV and work of separation 2.13 J/m², with a bare ionisation energy of 5.33 eV for AlInAs₂ and Co–As nearest across (its joined cell's furthest atom, of As, moved 0.35 Å)"], "bonding": "shortest distance across 2.29 Å (Co–Al, the film's atom first); contacts within 1.17 times their covalent radii and 0.7 Å of both atoms' shortest: Co–Al 8.2 per nm² at 2.29–2.51 Å, Fe–As 4.1 per nm² at 2.48 Å, Al–As 4.1 per nm² at 2.52 Å, Co–As 8.2 per nm² at 2.74–2.77 Å, Fe–Al 8.2 per nm² at 2.79–2.80 Å", "structure": {"cell_A": [[4.14, 0.0, 0.0], [0.0, 5.898, 0.0], [0.0, 0.0, 48.0]], "symbols": "In As Al As In As Al As In As Al As In As Al As In As Al As In As Al As Co Co Fe Al Co Co Fe Al Co Co Fe Al Co Co Fe Al Co Co Fe Al Co Co Fe Al", "substrate_atoms": 24, "positions_from_the_learned_potential_A": [[4.14, 5.46, 7.42], [2.07, 4.08, 6.76], [2.07, 2.95, 8.94], [0.0, 1.6, 9.01], [0.0, 5.88, 11.11], [2.07, 4.27, 11.07], [2.07, 2.95, 13.15], [0.0, 1.6, 13.15], [0.0, 0.0, 15.22], [2.07, 4.3, 15.22], [2.07, 2.95, 17.29], [0.0, 1.6, 17.29], [0.0, 0.0, 19.36], [2.07, 4.3, 19.36], [2.07, 2.95, 21.43], [0.0, 1.6, 21.43], [0.0, 0.0, 23.5], [2.07, 4.3, 23.5], [2.07, 2.94, 25.54], [4.14, 1.61, 25.59], [4.1, 5.86, 27.61], [2.05, 4.28, 27.61], [2.12, 3.15, 29.78], [0.17, 1.56, 29.74], [3.82, 4.4, 41.24], [3.82, 1.45, 41.24], [1.75, 5.87, 41.24], [1.75, 2.92, 41.24], [1.75, 1.45, 39.33], [1.75, 4.4, 39.33], [3.82, 2.92, 39.33], [3.82, 5.87, 39.33], [3.82, 4.4, 37.43], [3.82, 1.45, 37.43], [1.75, 5.87, 37.43], [1.75, 2.92, 37.43], [1.75, 1.45, 35.52], [1.75, 4.4, 35.52], [3.82, 2.92, 35.52], [3.82, 5.87, 35.52], [3.82, 4.4, 33.62], [3.82, 1.45, 33.62], [1.75, 5.87, 33.62], [1.75, 2.92, 33.62], [1.75, 1.45, 31.71], [1.75, 4.4, 31.71], [3.82, 2.92, 31.71], [3.82, 5.87, 31.71]], "relaxed_positions_A": [[4.14, 5.46, 7.42], [2.07, 4.08, 6.76], [2.07, 2.95, 8.94], [0.0, 1.6, 9.01], [0.0, 5.88, 11.11], [2.07, 4.27, 11.07], [2.07, 2.95, 13.15], [0.0, 1.6, 13.15], [0.0, 0.0, 15.22], [2.07, 4.3, 15.22], [2.07, 2.95, 17.29], [0.0, 1.6, 17.29], [0.0, 0.0, 19.36], [2.07, 4.3, 19.36], [2.07, 2.95, 21.43], [0.0, 1.6, 21.43], [0.0, 0.0, 23.5], [2.07, 4.3, 23.5], [2.04, 2.95, 25.57], [4.11, 1.61, 25.58], [4.08, 5.89, 27.64], [2.01, 4.3, 27.63], [1.98, 3.27, 29.86], [-0.08, 1.56, 29.78], [4.02, 4.43, 41.35], [4.02, 1.49, 41.35], [1.95, 5.91, 41.35], [1.95, 2.96, 41.35], [1.95, 1.49, 39.44], [1.95, 4.43, 39.44], [4.02, 2.96, 39.44], [4.02, 5.91, 39.44], [4.02, 4.43, 37.54], [4.02, 1.49, 37.54], [1.95, 5.91, 37.54], [1.95, 2.96, 37.54], [1.95, 1.48, 35.61], [1.95, 4.44, 35.58], [4.02, 2.95, 35.59], [4.02, 5.91, 35.59], [4.03, 4.41, 33.67], [4.03, 1.47, 33.6], [1.96, 5.95, 33.63], [1.96, 2.89, 33.65], [1.96, 1.47, 31.6], [1.96, 4.4, 31.85], [4.04, 3.1, 31.72], [4.04, 5.77, 31.65]], "largest_force_eV_per_A": 0.052}, "run_times": ["structure search with the learned potential PET-MAD and D3 (48 atoms): 159 s on 16 vCPUs (AMD EPYC).", "r²SCAN+rVV10 potentials and edges of a bulk crystal in our DFT code (4 atoms): 4 s on 16 vCPUs (AMD EPYC).", "HSE06 band edges of a bulk crystal in our DFT code (4 atoms): 7 s on 16 vCPUs (AMD EPYC).", "r²SCAN+rVV10 relaxation of a slab in our DFT code, 5 runs (24 to 48 atoms): 27 to 1,251 s each on 16 vCPUs (AMD EPYC, Intel Xeon).", "r²SCAN+rVV10 single point of a slab in our DFT code, 5 runs (24 to 48 atoms): 46 to 369 s each on 16 vCPUs (Intel Xeon)."]}